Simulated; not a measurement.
{"formula": "RaSr2Y6O12", "space_group": "P-6", "property": "orbital make-up of the electronic states", "method": {"name": "r²SCAN, with Löwdin's projections of the states", "program": "our DFT code", "known_error": "In our tests on 61 crystals, our DFT code and VASP agreed within 0.05 eV on a centre and 1 point on a share nine times in ten, but another choice of orbitals often changes a share by 10 to 60% of itself, and typically moves a centre by 0.1 eV, or by 0.3 for an early metal's d and 0.7 for a metal's p."}, "notes": ["Our DFT code projects the states on free atoms' orbitals, made orthogonal by Löwdin's method, and our own script averages over energy, so counts and shares are approximate.", "A shell's centre is the mean energy of the middle 80% of its filled states, over all its element's atoms, and its marks are the means around their 10% and 90% points. Its count includes its share of the bonds, so a formally empty shell has one too.", "What a shell has below the lowest energy that is counted, as in the 2s bands of N, O and F, is left out, so its count can be short.", "Energies are from the valence-band top, and states are counted down to −12 eV. A shell may have gaps between its marks, so its centre is a mean and needn't be a level. Weight in a distant band can pull a mark far out, and the centre too.", "The shares of the highest filled and the lowest empty state are means over any states that are degenerate with them. Those within 0.3 eV can differ, since a flatter band nearby can outweigh that state.", "The rest of the states lies in shells that aren't named, such as most elements' outer s, or in no orbital, as between the atoms. Most metals' empty p shells aren't projected on, so their neighbours' counts and shares take in part of that weight.", "The empty d shells of Ra and Sr are projected on for the shares, and not for the counts.", "The d shells of Ra, Sr and Y are wide enough to take in part of the neighbours' states, so their weight in the filled states can be too high.", "The values leave out spin–orbit coupling.", "The remaining notes are on the crystal's structure and ground state.", "Nearly all the compounds of Ra from which the hull is built are copies of like elements' compounds, so a missing competing phase is likelier than usual.", "The gap in r²SCAN is typically 20 to 30% too narrow, by our tests."], "structure": {"cell": {"a": 10.341, "c": 3.439}, "sites": [["Ra", "1a", 0, 0, 0], ["Sr", "1c", "1/3", "2/3", 0], ["Sr", "1f", "2/3", "1/3", 0.5], ["Y", "3j", 0.3488, 0.0004, 0], ["Y", "3k", 0.0014, 0.6529, 0.5], ["O", "3j", 0.1166, 0.803, 0], ["O", "3j", 0.5233, 0.395, 0], ["O", "3k", 0.1231, 0.5204, 0.5], ["O", "3k", 0.2841, 0.1029, 0.5]], "relaxed_in": "r²SCAN", "starting_structure": "a guess, made by putting other elements into another crystal's structure, with its cell estimated from like compounds, by learned potentials and a fit to DFT's volumes"}, "values": {"filled_shells": {"Y 4d": {"electrons_per_atom": 1.2, "centre_eV": -1.84, "lower_mark_eV": -2.6, "upper_mark_eV": -0.9}, "O 2p": {"electrons_per_atom": 5.1, "centre_eV": -1.24, "lower_mark_eV": -2.3, "upper_mark_eV": -0.3}}, "shares_within_0.3_eV_of_the_valence_band_top_percent": {"O 2p": 94, "Y 4d": 2, "Sr 4d": 1, "the rest": 3}, "shares_within_0.3_eV_of_the_conduction_band_bottom_percent": {"Ra 6d": 66, "Y 4d": 10, "O 2p": 5, "Sr 4d": 2, "the rest": 16}, "shares_of_the_highest_filled_state_percent": {"O 2p": 95, "Sr 4d": 2, "Y 4d": 1, "the rest": 2}, "shares_of_the_lowest_empty_state_percent": {"Ra 6d": 61, "Y 4d": 12, "Sr 4d": 4, "O 2p": 4, "the rest": 19}}, "ground_state": {"method": "r²SCAN", "program": "our DFT code", "energy_above_hull_meV_per_atom": 8, "magnetic_order": "none"}, "run_times": {"this_property": ["Our DFT code, r²SCAN single point with density of states, 2 runs (21 atoms, 63 k-points, 784-point k-mesh for the density of states): 60 to 77 s each on 16 vCPUs (Intel Xeon).", "Of these, the runs added for the analysis of the shells (methods run: r²SCAN) used 16 vCPU-minutes.", "Of these, the runs added for the analysis of the band edges (methods run: r²SCAN) used 21 vCPU-minutes.", "A calculation may also rest on runs that weren't added for it."]}}